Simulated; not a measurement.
{"formula": "Ta5Si", "space_group": "Cmmm", "property": "Bader charges", "method": {"name": "r²SCAN, with Bader's analysis of the density", "program": "our DFT code", "known_error": "In our tests on over 100 crystals, our DFT code's and VASP's mean charges of an element differed by 0.01 e in the median, and by about 0.3 e at most, in perchlorates, where our DFT code's match a calculation with all the electrons."}, "notes": ["Sites are numbered by element in the order of the structure's list, and are given only where an element's atoms differ by 0.05 e or more.", "A Bader charge is not an oxidation state: in a salt it's usually smaller, and in an alloy it also counts how the atoms share the space.", "Our own script averages the atoms' charges, and gives any maximum of the density on a bond between two like atoms of a non-metal or metalloid to those atoms.", "Electrons between the atoms, as in an electride, count as an atom's unless the density has a maximum there.", "The values leave out spin–orbit coupling."], "values": {"mean_charges_e": {"Ta": 0.23, "Si": -1.13}, "charges_of_unlike_sites_e": {"Ta1": 0.34, "Ta2": 0.26, "Ta3": 0.13}, "mean_basin_volumes_Å3": {"Ta": 17.0, "Si": 18.1}}, "structure": {"cell": {"a": 4.441, "b": 13.338, "c": 3.486}, "sites": [["Ta", "2a", 0, 0, 0], ["Ta", "4i", 0, 0.3383, 0], ["Ta", "4j", 0, 0.161, 0.5], ["Si", "2c", 0.5, 0, 0.5]], "relaxed_in": "r²SCAN", "starting_structure": "a guess, made by putting other elements into a known structure and scaling its cell"}, "ground_state": {"method": "r²SCAN", "program": "our DFT code", "energy_above_hull_meV_per_atom": 163, "magnetic_order": "none"}, "run_times": {"this_property": ["Our DFT code, r²SCAN single point with Bader charges (6 atoms, 864 k-points): 44 s on 4 vCPUs (AMD EPYC)."]}}